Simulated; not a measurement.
{"formula": "EuPtH6", "space_group": "R-3m", "property": "orbital make-up of the electronic states", "method": {"name": "r²SCAN, with Löwdin's projections of the states", "program": "our DFT code", "known_error": "In our tests on 61 crystals, our DFT code and VASP agreed within 0.05 eV on a centre and 1 point on a share nine times in ten, but another choice of orbitals often changes a share by 10 to 60% of itself, and typically moves a centre by 0.1 eV, or by 0.3 for an early metal's d and 0.7 for a metal's p."}, "notes": ["Our DFT code projects the states on free atoms' orbitals, made orthogonal by Löwdin's method, and our own script averages over energy, so counts and shares are approximate.", "A shell's centre is the mean energy of the middle 80% of its filled states, over all its element's atoms, and its marks are the means around their 10% and 90% points. Its count includes its share of the bonds, so a formally empty shell has one too.", "Energies are from the Fermi level, and states are counted down to −12 eV, or −17 for Eu 5d. A shell may have gaps between its marks, so its centre is a mean and needn't be a level. Weight in a distant band can pull a mark far out, and the centre too.", "Densities of states are of both spins, and are converged to about 5%, except beside narrow peaks and in dips. Those at the Fermi level are averaged over about 0.1 eV, so beside a steep edge they take in its tail.", "Most metals' empty p shells aren't projected on, so their neighbours' counts and shares take in part of that weight.", "The d shell of Eu is wide enough to take in part of the neighbours' states, so its weight in the filled states and at the Fermi level can be too high.", "These states are calculated without spin–orbit coupling, which would split Eu 4f and Pt 5d.", "The remaining notes are on the crystal's structure and ground state.", "r²SCAN can make the volume of a compound of divalent Eu 5% too small.", "r²SCAN can choose the wrong magnetic order in a metal."], "caution": "Some of these results are doubtful; see the notes after them.", "values": {"filled_shells": {"Eu 5d": {"electrons_per_atom": 1.3, "centre_eV": -5.29, "lower_mark_eV": -8.7, "upper_mark_eV": -3.5}, "Eu 4f": {"electrons_per_atom": 6.9, "centre_eV": -0.22, "lower_mark_eV": -0.3, "upper_mark_eV": -0.2}, "Pt 5d": {"electrons_per_atom": 8.7, "centre_eV": -5.8, "lower_mark_eV": -8.3, "upper_mark_eV": -4.6}, "H 1s": {"electrons_per_atom": 1.1, "centre_eV": -5.62, "lower_mark_eV": -8.9, "upper_mark_eV": -3.5}}, "states_at_the_fermi_level_per_eV_per_atom": 0.038, "mean_states_per_eV_per_atom_in_ranges_from_the_fermi_level": {"−1.5 to 0 eV": 0.58, "−0.3 to 0 eV": 2.81, "0 to 0.3 eV": 0.015, "0 to 1.5 eV": 0.099}, "shares_at_the_fermi_level_percent": {"Eu 4f": 95, "H 1s": 2, "Eu 5d": 2, "Pt 5d": 1}, "states_at_the_fermi_level_per_eV_per_atom_of_its_element": {"Eu 5d": 0.005, "Eu 4f": 0.29, "Pt 5d": 0.003, "H 1s": 0.001}}, "structure": {"cell": {"a": 4.742, "c": 12.27}, "sites": [["Eu", "3a", 0, 0, 0], ["Pt", "3b", 0, 0, 0.5], ["H", "18h", 0.165, 0.835, 0.4255]], "relaxed_in": "r²SCAN", "starting_structure": "a guess, made by putting other elements into another crystal's structure, and relaxing or resizing it with learned potentials"}, "ground_state": {"method": "r²SCAN", "program": "our DFT code", "energy_above_hull_meV_per_atom": 0, "magnetic_order": "ferromagnetic", "kind_of_order_is_decided_in_this_method": false}, "notes_on_the_results": {"notes": ["Averaged over about 0.1 eV, the curve that gives the ranges' means has 0.178 at its own Fermi level, so the figures at the Fermi level depend much on how the states are smeared and sampled.", "Within 1.5 eV of the Fermi level the density of states, per eV and atom and averaged over about 0.1 eV, is highest (3.94) at −0.20 eV. It stays above half of that from −0.33 to −0.12 eV. Unaveraged, it is under 0.002, as in a gap or a very light band, from about −2.75 to −0.35 eV.", "The remaining notes are on the crystal's structure and ground state.", "The magnetic order is undecided, since the lowest states are too close to rank with confidence.", "r²SCAN puts europium's filled 4f states too high, which often closes a gap, and then makes its magnetic order unreliable. In that functional the crystal's electrons nearly fill whole bands, so the real one may well be a semiconductor.", "Spin–orbit coupling takes the ground state's density of states at the Fermi level from 0.04 to 0.23 per eV per atom."]}, "run_times": {"this_property": ["Our DFT code, r²SCAN single point with density of states (8 atoms, 9×9×9 k-mesh, 17×17×17 k-mesh for the density of states, spin-polarised): 18 s on 16 vCPUs (Intel Xeon)."]}}